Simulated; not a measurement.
{"series": "Adsorption of the fluorocarbons on Ru(0001), with a full layer of H in fcc hollows", "what_changes": "the carbon frame", "about": "These values are gathered from the members' own records, and the series may have further members that aren't given here. A pair of members is compared in the methods that have both. The methods disagree on it if two put it in opposite orders, each by more than any stated margin, and it's otherwise too close to tell if one is within that margin. Signs are counted likewise. A percentage is null where the mean size is within the margin. Agreement between methods doesn't show that they're right.", "quantities": [{"quantity": "adsorption energy, in eV", "methods_and_checks": ["Plane-wave PAW DFT, with one adsorbate in a periodic slab's cell. A learned potential proposed the poses, r²SCAN+rVV10 relaxed the best, and the other functionals took its lowest structure, which they relaxed again on metals and left as it was elsewhere, so another form may be lower in them. Each value is for the lowest structure found in which the adsorbate stays whole, counted from the clean slab and the free adsorbate, and is negative for binding. A member that reacted in every start, or in effect in its lowest structure, is missing. Reactions weren't searched for and no barrier was calculated, so a member with no remark on a lower product may be only metastable too. Members can also differ in their cell, as each one's coverage shows, and unlike surfaces in their slab's thickness and in how fully they're ended."], "members": [{"member": "CF4", "note": "1.0 per nm²; no bond to the surface; its class is unchecked against measurements", "r²SCAN+rVV10": -0.22, "rev-vdW-DF2": -0.16, "vdW-DF2": -0.18}, {"member": "C4F6", "note": "1.0 per nm²; no bond to the surface; the search also met a lower product of a reaction, at -1.79 eV in r²SCAN+rVV10; its class is unchecked against measurements", "r²SCAN+rVV10": -0.6, "rev-vdW-DF2": -0.43, "vdW-DF2": -0.42}, {"member": "C4F8", "note": "1.0 per nm²; no bond to the surface; its class is unchecked against measurements", "r²SCAN+rVV10": -0.4, "rev-vdW-DF2": -0.28, "vdW-DF2": -0.33}], "agreement": {"margin": 0.05, "all methods": {"on_each_member's_sign": {"agree": 3, "disagree": 0}, "on_each_pair's_order": {"agree": 3, "disagree": 0}}, "rev-vdW-DF2 against r²SCAN+rVV10": {"on_each_member's_sign": {"agree": 3, "disagree": 0}, "on_each_pair's_order": {"agree": 3, "disagree": 0}, "mean_difference": 0.117, "mean_absolute_difference_as_percent_of_the_mean_size": 28.7, "mean_absolute_difference_in_changes_between_members_as_percent_of_their_mean_size": 28.9}, "vdW-DF2 against r²SCAN+rVV10": {"on_each_member's_sign": {"agree": 3, "disagree": 0}, "on_each_pair's_order": {"agree": 3, "disagree": 0}, "mean_difference": 0.0967, "mean_absolute_difference_as_percent_of_the_mean_size": 23.8, "mean_absolute_difference_in_changes_between_members_as_percent_of_their_mean_size": 36.8}}}]}